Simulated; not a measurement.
{"material": "Cmcm ZrGe₂(021) on P2₁3 ZrOS(110)", "family": "metals on semiconductors and insulators", "design": {"substrate": "ZrOS", "film": "ZrGe2", "fit": 1}, "method": "One abrupt interface between two stoichiometric slabs in vacuum, at 0 K, with the film strained to the substrate. Indices are on the axes of each space group's standard setting. Each crystal was relaxed beforehand in r²SCAN+rVV10 in VASP. The learned potential PET-MAD ranked its faces and endings, and with D3 chose the arrangement, and but for magnetic metals and some other magnets set the film's thinning and inner displacements and each slab's far face, which DFT holds as they are. r²SCAN+rVV10 in our DFT code (PAW, 480 eV, dipole correction) relaxed up to 6 Å on each side of the interface, and the same atoms of each slab alone, for up to three pairs of endings. The values are those of the pair with the highest work of separation less the cost of its two cuts, which is the potential's less what the bare slabs gain in DFT. Band edges are those of the unstrained bulk crystals in HSE06, plus any spin–orbit shift from r²SCAN in VASP, lined up by the atoms' potentials in each slab's middle, and followed to the interface along any field there.", "check_against_measurements": {"summary": "The barriers were compared with published measurements on 249 pairs, whatever face was measured and with a pair's two barriers related by its measured gap, and were 0.45 eV off for electrons and 0.53 for holes (root mean square), with the largest misses on wide gaps. Their differences between two substrates under one metal beat predicting none, though for electrons only narrowly without the gaps of over 5 eV, but those between two metals on one substrate didn't: they were 0.44 eV off against 0.38, though 70% of those measured at 0.2 eV or more had the right sign. The works were compared with those of 62 pairs, mostly from liquid drops on ceramics or glass and then raised by 28% (the median by which the solid metals' calculated surface energies exceed their liquids' measured surface tensions), and were 0.76 J/m² too high on average, most of all on nitrides, SiC and diamond, and their differences were worse than predicting none (1.04 against 0.54 J/m²). The dipole is unchecked. Where two metals' barriers were calculated to differ by 0.65 eV or more, the measured difference was typically a third of that, so a ranking of metals is the calculation's, and may not hold in real contacts. The 25 electron barriers that were calculated at 0.6 eV or less, with 1.5 eV or more for holes, were 0.5 eV too low on average. About a fifth of the library was added after this comparison: most of its magnets, ordered alloys and semimetals, every crystal of over 24 atoms, and those with Pr, Nd or a noble gas. Eleven electron barriers with those metals, seven of them Cr's, were then 0.77 eV off, or 0.43 without Cr on BN, which was 2.2 eV too low. Three more were stopped unfinished.", "properties": {"electron barrier": {"bar": "missed, with an error in a change of substrate of 0.63 eV, against a bar of 0.40 and 1.31 for predicting no change", "least_change_taken_as_resolved": "0.65 eV"}, "hole barrier": {"bar": "missed, with an error in a change of substrate of 0.80 eV, against a bar of 0.40 and 1.71 for predicting no change", "least_change_taken_as_resolved": "0.8 eV"}}, "failed": {"a barrier's change between two metals on one substrate": "an error of 0.44 eV, against a bar of 0.40 and 0.38 for predicting no change", "work of separation": "an error in a change of 1.04 J/m², against a bar of 0.45 and 0.54 for predicting no change"}}, "known_limit": "Against measurements of liquid metals on crystals with a gap, this method's works of separation did worse than predicting no change. They are those of ideal, clean faces, and can be many times the measured ones, above all on diamond, SiC and nitrides.", "warnings": ["Nothing tests how far the two crystals would react in time, or whether this interface could be grown. Other faces, endings or oxygen contents can give very different values."], "substrate": {"formula": "ZrOS", "space_group": "P2_13", "lattice_lengths_A": [5.708, 5.708, 5.708], "face": "(110)", "cells_in_the_ending": 1, "outer_planes_before_relaxing": "S, ZrOS at 0.7 Å, ZrO at 1.3 Å, ZrO at 2.0 Å", "on_the_relaxed_bare_face": "each element's outermost atom lies at a depth of 0.0 Å for S, 0.8 Å for O and 1.0 Å for Zr", "hse06_gap_eV": 3.48, "r2scan_rvv10_gap_without_spin_orbit_coupling_eV": 2.82, "spin_orbit_coupling_included": true, "bare_ionisation_energy_eV": 7.02, "bare_electron_affinity_eV": 3.53}, "film": {"formula": "ZrGe2", "space_group": "Cmcm", "lattice_lengths_A": [3.81, 15.131, 3.762], "face": "(021)", "cells_in_the_ending": 1, "outer_planes_before_relaxing": "Ge, Ge at 0.4 Å, Zr₂ at 1.2 Å, Ge at 2.1 Å", "on_the_relaxed_bare_face": "each element's outermost atom lies at a depth of 0.0 Å for Ge and 1.1 Å for Zr", "note": "The lattice lengths are the unstrained crystal's, and the bare levels the strained film's.", "bare_work_function_eV": 4.66}, "fit": "3 cells of ZrGe₂(021) on 2 of ZrOS(110), with [3-12] along [1-11], in 92.2 Å² and 192 atoms; the film is strained by −0.1% and −4.5% in the plane and +1.6% along its normal", "values": {"electron_barrier_eV": 1.0, "hole_barrier_eV": 2.48, "work_of_separation_J_per_m2": 0.9, "shortest_distance_across_A": 2.08, "interface_dipole_eV": 0.13}, "standard_errors": {}, "definitions": {"electron_barrier_eV": "The substrate's conduction edge less the Fermi level.", "hole_barrier_eV": "The Fermi level less the substrate's valence edge.", "work_of_separation_J_per_m2": "The energy to part the interface into two relaxed slabs, with the film still strained.", "shortest_distance_across_A": "The shortest distance between an atom of the substrate and one of the film.", "interface_dipole_eV": "How far joining raises the film's levels against the substrate's, from where a common vacuum level puts them."}, "search": ["the learned potential PET-MAD, with D3's dispersion, relaxed 32 placings, and has a work of separation of 1.09 J/m² for this one", "ZrOS ends, before relaxing and in one cell of its face, in S, ZrOS at 0.7 Å, ZrO at 1.3 Å, ZrO at 2.0 Å", "ZrGe₂ ends, before relaxing and in one cell of its face, in Ge, Ge at 0.4 Å, Zr₂ at 1.2 Å, Ge at 2.1 Å"], "other_endings": [], "bonding": "shortest distance across 2.08 Å (Zr–O, the film's atom first); contacts within 1.17 times their covalent radii and 0.7 Å of both atoms' shortest: Zr–O 1.1 per nm² at 2.08 Å, Ge–S 1.1 per nm² at 2.50 Å, Zr–S 2.2 per nm² at 2.66–2.68 Å, Ge–Zr 4.3 per nm² at 2.79–3.37 Å", "structure": {"cell_A": [[5.708, 8.072, 0.0], [-5.708, 8.072, 0.0], [0.0, 0.0, 48.0]], "symbols": "S Zr O S Zr O O Zr Zr O S S S Zr O S Zr O O Zr Zr O S S S Zr O S Zr O O Zr Zr O S S S Zr O S Zr O O Zr Zr O S S S Zr O S Zr O O Zr Zr O S S S Zr O S Zr O O Zr Zr O S S S Zr O S Zr O O Zr Zr O S S S Zr O S Zr O O Zr Zr O S S S Zr O S Zr O O Zr Zr O S S S Zr O S Zr O O Zr Zr O S S Ge Ge Zr Zr Ge Ge Ge Ge Zr Zr Ge Ge Ge Ge Zr Zr Ge Ge Ge Ge Zr Zr Ge Ge Ge Ge Zr Zr Ge Ge Ge Ge Zr Zr Ge Ge Ge Ge Zr Zr Ge Ge Ge Ge Zr Zr Ge Ge Ge Ge Zr Zr Ge Ge Ge Ge Zr Zr Ge Ge Ge Ge Zr Zr Ge Ge Ge Ge Zr Zr Ge Ge", "substrate_atoms": 120, "positions_from_the_learned_potential_A": [[-0.58, 14.38, 7.16], [-0.98, 8.59, 8.18], [2.35, 5.16, 7.93], [0.27, 2.59, 7.65], [-1.86, 12.12, 8.49], [-2.5, 10.06, 8.47], [0.64, 8.05, 9.2], [1.07, 5.97, 9.2], [-3.89, 9.58, 9.91], [-0.54, 12.88, 9.87], [3.31, 7.42, 9.96], [2.39, 4.02, 10.6], [-0.5, 10.1, 11.21], [-1.0, 12.71, 11.91], [-3.4, 9.34, 11.92], [0.48, 6.72, 11.92], [-1.83, 8.07, 12.49], [3.39, 6.05, 12.68], [0.54, 4.04, 13.17], [1.02, 2.02, 13.36], [1.83, 5.48, 13.94], [-0.54, 8.84, 13.94], [-2.38, 11.44, 13.94], [-3.33, 8.07, 14.61], [-0.47, 14.13, 15.29], [-1.02, 8.64, 15.95], [2.31, 5.29, 15.95], [0.47, 2.69, 15.95], [-1.83, 12.11, 16.53], [-2.31, 10.09, 16.72], [-5.17, 8.07, 17.21], [1.02, 6.05, 17.4], [-3.88, 9.52, 17.97], [-0.54, 12.87, 17.97], [3.33, 7.4, 17.97], [2.38, 4.04, 18.64], [-0.47, 10.09, 19.32], [-1.02, 12.68, 19.99], [-3.39, 9.33, 19.99], [0.47, 6.72, 19.99], [-1.83, 8.07, 20.56], [3.39, 6.05, 20.75], [0.54, 4.04, 21.25], [1.02, 2.01, 21.41], [1.81, 5.49, 21.95], [-0.56, 8.87, 22.02], [-2.37, 11.44, 22.02], [-3.35, 8.08, 22.72], [-0.49, 14.12, 23.36], [-1.06, 8.67, 24.01], [2.22, 5.22, 23.99], [0.48, 2.64, 24.0], [-1.86, 12.16, 24.56], [-2.25, 10.16, 24.86], [-5.36, 8.06, 25.45], [0.89, 6.06, 25.36], [-3.93, 9.5, 25.88], [-0.61, 12.89, 26.09], [3.14, 7.36, 25.91], [2.3, 4.01, 26.8], [-0.58, 6.31, 7.16], [4.73, 8.59, 8.18], [-3.36, 5.16, 7.93], [0.27, 10.66, 7.65], [-1.86, 4.04, 8.49], [3.21, 10.06, 8.47], [-5.07, 8.05, 9.2], [1.07, 14.04, 9.2], [1.82, 9.58, 9.91], [-0.54, 4.8, 9.87], [-2.39, 7.42, 9.96], [2.39, 12.09, 10.6], [-0.5, 2.03, 11.21], [-1.0, 4.63, 11.91], [2.31, 9.34, 11.92], [0.48, 14.79, 11.92], [3.88, 8.07, 12.49], [-2.31, 6.05, 12.68], [0.54, 12.11, 13.17], [1.02, 10.09, 13.36], [-3.88, 5.48, 13.94], [-0.54, 0.76, 13.94], [3.33, 11.44, 13.94], [2.38, 8.07, 14.61], [-0.47, 6.05, 15.29], [4.69, 8.64, 15.95], [-3.39, 5.29, 15.95], [0.47, 10.76, 15.95], [-1.83, 4.04, 16.53], [3.39, 10.09, 16.72], [0.54, 8.07, 17.21], [1.02, 14.13, 17.4], [1.83, 9.52, 17.97], [-0.54, 4.8, 17.97], [-2.38, 7.4, 17.97], [2.38, 12.11, 18.64], [-0.47, 2.02, 19.32], [-1.02, 4.61, 19.99], [2.31, 9.33, 19.99], [0.47, 14.8, 19.99], [3.88, 8.07, 20.56], [-2.31, 6.05, 20.75], [0.54, 12.11, 21.25], [1.02, 10.09, 21.41], [1.83, 13.55, 21.98], [5.17, 8.82, 22.01], [3.33, 11.43, 22.01], [2.35, 8.07, 22.71], [-0.52, 6.11, 23.27], [4.66, 8.61, 23.99], [-3.4, 5.3, 24.04], [0.47, 10.79, 24.04], [-1.8, 4.06, 24.58], [3.46, 10.08, 24.85], [0.35, 8.1, 25.43], [1.02, 14.11, 25.46], [1.8, 9.54, 25.92], [-0.52, 4.78, 25.87], [-2.5, 7.48, 26.12], [2.29, 12.06, 26.76], [1.14, 3.11, 40.84], [-4.57, 7.48, 40.51], [-0.77, 4.82, 39.72], [-0.77, 1.42, 39.5], [-0.76, 14.82, 38.9], [1.14, 3.37, 38.34], [-4.57, 9.05, 37.54], [-0.76, 5.88, 37.06], [-0.77, 3.17, 36.31], [4.94, 7.75, 36.05], [1.14, 5.05, 35.36], [1.14, 1.79, 34.96], [-4.57, 7.52, 34.06], [-0.76, 4.26, 33.67], [-0.76, 1.56, 32.91], [1.14, 6.13, 32.69], [1.14, 3.44, 31.87], [-4.48, 8.18, 31.56], [-0.76, 5.87, 30.69], [-0.78, 2.6, 30.03], [4.95, 7.89, 29.8], [1.24, 4.6, 29.15], [1.08, 1.69, 28.55], [1.05, 14.56, 28.32], [-0.76, 11.18, 40.84], [-0.76, 7.48, 40.51], [3.04, 4.82, 39.72], [-2.67, 9.49, 39.5], [-2.67, 6.75, 38.9], [-0.77, 11.44, 38.34], [-0.77, 9.05, 37.54], [3.04, 5.88, 37.06], [-2.67, 11.25, 36.31], [-2.67, 7.75, 36.05], [-0.76, 13.12, 35.36], [-0.77, 9.86, 34.96], [-0.77, 7.52, 34.06], [-2.67, 12.33, 33.67], [-2.66, 9.67, 32.92], [-0.77, 14.22, 32.73], [-0.75, 11.57, 31.91], [-0.81, 8.24, 31.57], [3.17, 5.76, 30.68], [-2.6, 10.71, 30.01], [-2.61, 7.96, 29.47], [-0.97, 12.63, 28.08], [-0.65, 9.85, 28.39], [-0.8, 6.24, 28.2], [3.04, 11.18, 40.84], [3.04, 7.48, 40.51], [1.14, 12.89, 39.72], [1.13, 9.49, 39.5], [1.14, 6.75, 38.9], [3.04, 11.44, 38.34], [3.04, 9.05, 37.54], [1.14, 13.95, 37.06], [1.14, 11.25, 36.31], [1.14, 7.75, 36.05], [-2.67, 5.05, 35.36], [3.04, 9.86, 34.96], [3.04, 7.52, 34.06], [1.14, 12.33, 33.67], [1.11, 9.65, 32.93], [-2.67, 6.13, 32.67], [3.05, 11.5, 31.93], [2.97, 8.2, 31.57], [0.99, 13.8, 30.65], [1.12, 10.69, 30.06], [1.02, 7.92, 29.63], [-2.7, 4.54, 29.24], [3.04, 9.58, 28.48], [3.05, 6.75, 28.22]], "relaxed_positions_A": [[-0.58, 14.38, 7.16], [-0.98, 8.59, 8.18], [2.35, 5.16, 7.93], [0.27, 2.59, 7.65], [-1.86, 12.12, 8.49], [-2.5, 10.06, 8.47], [0.64, 8.05, 9.2], [1.07, 5.97, 9.2], [-3.89, 9.58, 9.91], [-0.54, 12.88, 9.87], [3.31, 7.42, 9.96], [2.39, 4.02, 10.6], [-0.5, 10.1, 11.21], [-1.0, 12.71, 11.91], [-3.4, 9.34, 11.92], [0.48, 6.72, 11.92], [-1.83, 8.07, 12.49], [3.39, 6.05, 12.68], [0.54, 4.04, 13.17], [1.02, 2.02, 13.36], [1.83, 5.48, 13.94], [-0.54, 8.84, 13.94], [-2.38, 11.44, 13.94], [-3.33, 8.07, 14.61], [-0.47, 14.13, 15.29], [-1.02, 8.64, 15.95], [2.31, 5.29, 15.95], [0.47, 2.69, 15.95], [-1.83, 12.11, 16.53], [-2.31, 10.09, 16.72], [-5.17, 8.07, 17.21], [1.02, 6.05, 17.4], [-3.88, 9.52, 17.97], [-0.54, 12.87, 17.97], [3.33, 7.4, 17.97], [2.38, 4.04, 18.64], [-0.47, 10.09, 19.32], [-1.02, 12.68, 19.99], [-3.39, 9.33, 19.99], [0.47, 6.72, 19.99], [-1.83, 8.07, 20.56], [3.39, 6.05, 20.75], [0.54, 4.04, 21.25], [1.02, 2.01, 21.43], [1.83, 5.48, 21.99], [-0.55, 8.87, 22.01], [-2.38, 11.44, 22.02], [-3.34, 8.08, 22.69], [-0.48, 14.11, 23.37], [-1.04, 8.67, 24.03], [2.25, 5.23, 24.0], [0.5, 2.63, 24.01], [-1.84, 12.16, 24.65], [-2.24, 10.15, 24.84], [-5.31, 8.06, 25.43], [0.95, 6.07, 25.37], [-3.89, 9.48, 25.92], [-0.58, 12.91, 26.13], [3.19, 7.39, 25.91], [2.31, 3.97, 26.76], [-0.58, 6.31, 7.16], [4.73, 8.59, 8.18], [-3.36, 5.16, 7.93], [0.27, 10.66, 7.65], [-1.86, 4.04, 8.49], [3.21, 10.06, 8.47], [-5.07, 8.05, 9.2], [1.07, 14.04, 9.2], [1.82, 9.58, 9.91], [-0.54, 4.8, 9.87], [-2.39, 7.42, 9.96], [2.39, 12.09, 10.6], [-0.5, 2.03, 11.21], [-1.0, 4.63, 11.91], [2.31, 9.34, 11.92], [0.48, 14.79, 11.92], [3.88, 8.07, 12.49], [-2.31, 6.05, 12.68], [0.54, 12.11, 13.17], [1.02, 10.09, 13.36], [-3.88, 5.48, 13.94], [-0.54, 0.76, 13.94], [3.33, 11.44, 13.94], [2.38, 8.07, 14.61], [-0.47, 6.05, 15.29], [4.69, 8.64, 15.95], [-3.39, 5.29, 15.95], [0.47, 10.76, 15.95], [-1.83, 4.04, 16.53], [3.39, 10.09, 16.72], [0.54, 8.07, 17.21], [1.02, 14.13, 17.4], [1.83, 9.52, 17.97], [-0.54, 4.8, 17.97], [-2.38, 7.4, 17.97], [2.38, 12.11, 18.64], [-0.47, 2.02, 19.32], [-1.02, 4.61, 19.99], [2.31, 9.33, 19.99], [0.47, 14.8, 19.99], [3.88, 8.07, 20.56], [-2.31, 6.05, 20.75], [0.54, 12.11, 21.25], [1.02, 10.1, 21.43], [1.84, 13.54, 22.02], [5.16, 8.82, 22.0], [3.33, 11.44, 22.01], [2.36, 8.08, 22.68], [-0.49, 6.11, 23.27], [4.67, 8.61, 24.02], [-3.39, 5.29, 24.03], [0.48, 10.79, 24.05], [-1.77, 4.07, 24.61], [3.46, 10.09, 24.83], [0.41, 8.11, 25.4], [1.03, 14.09, 25.48], [1.85, 9.54, 25.96], [-0.48, 4.8, 25.88], [-2.46, 7.46, 26.07], [2.33, 12.09, 26.71], [1.16, 3.12, 40.87], [-4.54, 7.49, 40.54], [-0.74, 4.83, 39.75], [-0.74, 1.43, 39.53], [-0.74, 14.84, 38.93], [1.16, 3.38, 38.37], [-4.55, 9.06, 37.58], [-0.74, 5.89, 37.1], [-0.74, 3.18, 36.35], [4.96, 7.77, 36.09], [1.16, 5.06, 35.39], [1.16, 1.8, 34.99], [-4.55, 7.53, 34.1], [-0.74, 4.27, 33.7], [-0.73, 1.57, 32.96], [1.17, 6.14, 32.71], [1.16, 3.46, 31.9], [-4.49, 8.22, 31.6], [-0.73, 5.89, 30.73], [-0.75, 2.61, 30.11], [4.96, 7.88, 29.82], [1.25, 4.57, 29.14], [1.12, 1.67, 28.61], [1.07, 14.57, 28.34], [-0.74, 11.19, 40.87], [-0.74, 7.49, 40.54], [3.06, 4.83, 39.75], [-2.65, 9.5, 39.53], [-2.64, 6.76, 38.93], [-0.74, 11.45, 38.37], [-0.74, 9.06, 37.58], [3.06, 5.89, 37.1], [-2.64, 11.26, 36.35], [-2.65, 7.77, 36.09], [-0.74, 13.13, 35.39], [-0.74, 9.87, 34.99], [-0.74, 7.53, 34.1], [-2.64, 12.35, 33.7], [-2.64, 9.68, 32.95], [-0.74, 14.22, 32.75], [-0.74, 11.57, 31.96], [-0.78, 8.27, 31.59], [3.16, 5.83, 30.7], [-2.58, 10.72, 30.02], [-2.61, 7.93, 29.57], [-0.95, 12.65, 28.16], [-0.63, 9.83, 28.42], [-0.79, 6.26, 28.26], [3.06, 11.19, 40.87], [3.07, 7.49, 40.54], [1.16, 12.9, 39.75], [1.16, 9.5, 39.53], [1.16, 6.76, 38.93], [3.06, 11.45, 38.37], [3.06, 9.06, 37.58], [1.16, 13.96, 37.1], [1.16, 11.26, 36.35], [1.16, 7.77, 36.09], [-2.64, 5.06, 35.39], [3.06, 9.87, 34.99], [3.06, 7.53, 34.1], [1.16, 12.35, 33.7], [1.13, 9.67, 32.97], [-2.65, 6.13, 32.69], [3.08, 11.51, 31.96], [3.01, 8.24, 31.62], [1.03, 13.78, 30.67], [1.13, 10.69, 30.09], [1.07, 7.91, 29.67], [-2.66, 4.5, 29.22], [3.06, 9.61, 28.55], [3.06, 6.64, 28.29]], "largest_force_eV_per_A": 0.044}, "run_times": ["structure search with the learned potential PET-MAD and D3 (192 atoms): 378 s on 16 vCPUs (AMD EPYC).", "r²SCAN+rVV10 potentials and edges of a bulk crystal in our DFT code (12 atoms): 5 s on 16 vCPUs (AMD EPYC).", "HSE06 band edges of a bulk crystal in our DFT code (12 atoms): 12 s on 16 vCPUs (AMD EPYC).", "r²SCAN+rVV10 relaxation of a slab in our DFT code, 3 runs (72 to 192 atoms): 75 to 710 s each on 16 vCPUs (Intel Xeon).", "r²SCAN+rVV10 single point of a slab in our DFT code (192 atoms): 212 s on 60 vCPUs (AMD EPYC).", "r²SCAN+rVV10 single point of a slab in our DFT code, 2 runs (72 to 120 atoms): 118 to 186 s each on 16 vCPUs (Intel Xeon)."]}